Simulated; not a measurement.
{"material": "Pmc2₁ InGaN₂(110) [wurtzite (10-10)] on P4₂/mmc PtS(101)", "family": "junctions of semiconductors and insulators", "design": {"substrate": "PtS", "film": "InGaN2", "fit": 1}, "method": "One abrupt interface between two stoichiometric slabs in vacuum, at 0 K, with the film strained to the substrate. Indices are on the axes of each space group's standard setting. Each crystal was relaxed beforehand in r²SCAN+rVV10 in VASP. The learned potential PET-MAD ranked its faces and endings, and with D3 chose the arrangement, and but for magnetic metals and some other magnets set the film's thinning and inner displacements and each slab's far face, which DFT holds as they are. r²SCAN+rVV10 in our DFT code (PAW, 480 eV, dipole correction) relaxed up to 6 Å on each side of the interface, and the same atoms of each slab alone, for up to three pairs of endings. The values are those of the pair with the highest work of separation less the cost of its two cuts, which is the potential's less what the bare slabs gain in DFT. Band edges are those of the unstrained bulk crystals in HSE06, plus any spin–orbit shift from r²SCAN in VASP, lined up by the atoms' potentials in each slab's middle, and followed to the interface along any field there.", "check_against_measurements": {"summary": "The valence offsets were compared with published measurements on 103 pairs, whatever face was measured, and the conduction offsets on 40, many of them derived from measured gaps. They were 0.91 and 0.93 eV off (root mean square). Half of the valence offsets were within 0.38 eV, but 19 missed by over 1 eV, and the worst by 3.9 eV. Sorted afterwards, those with a face that is said to be made neutral by a partly filled plane, or with a warning of a field, did no better than predicting no change, and those with a gap of over 6 eV were about 1.2 eV off. The work and the dipole are unchecked. About a fifth of the library was added after this comparison: most of its magnets, ordered alloys and semimetals, every crystal of over 24 atoms, and those with Pr, Nd or a noble gas.", "properties": {"valence offset": {"bar": "missed, with a mean error in a change of 0.92 eV, against a bar of 0.35 and 1.76 for predicting no change", "least_change_taken_as_resolved": "0.95 eV"}, "conduction offset": {"bar": "missed, with a mean error in a change of 0.70 eV, against a bar of 0.35 and 1.42 for predicting no change", "least_change_taken_as_resolved": "0.95 eV"}}}, "warnings": ["InGaN₂ is a small ordered cell, which stands for a crystal whose mixed atoms are usually disordered. Its gap and band edges may differ from a random one's by a few tenths of an eV.", "Nothing tests how far the two crystals would react in time, or whether this interface could be grown. Other faces, endings or oxygen contents can give very different values."], "substrate": {"formula": "PtS", "space_group": "P4_2/mmc", "lattice_lengths_A": [3.476, 3.476, 6.121], "face": "(101)", "cells_in_the_ending": 1, "outer_planes_before_relaxing": "S, Pt₂ at 0.8 Å, S at 1.5 Å", "on_the_relaxed_bare_face": "each element's outermost atom lies at a depth of 0.0 Å for S and 0.8 Å for Pt", "hse06_gap_eV": 1.57, "r2scan_rvv10_gap_without_spin_orbit_coupling_eV": 0.8, "spin_orbit_coupling_included": true, "bare_ionisation_energy_eV": 6.04, "bare_electron_affinity_eV": 4.48}, "film": {"formula": "InGaN2", "space_group": "Pmc2_1", "lattice_lengths_A": [3.341, 5.848, 5.45], "face": "(110)", "cells_in_the_ending": 1, "outer_planes_before_relaxing": "InGaN₂, InGaN₂ at 1.0 Å, InGaN₂ at 3.0 Å", "on_the_relaxed_bare_face": "each element's outermost atom lies at a depth of 0.0 Å for N, 0.1 Å for In and 0.3 Å for Ga", "note": "The lattice lengths are the unstrained crystal's, and the bare levels the strained film's.", "hse06_gap_eV": 1.59, "r2scan_rvv10_gap_without_spin_orbit_coupling_eV": 0.82, "spin_orbit_coupling_included": true, "bare_ionisation_energy_eV": 5.84, "bare_electron_affinity_eV": 4.24}, "fit": "2 cells of InGaN₂(110) on 3 of PtS(101), with [1-10] along [10-1], in 73.4 Å² and 224 atoms; the film is strained by +4.5% and −4.3% in the plane and −0.4% along its normal", "values": {"valence_offset_eV": -0.62, "conduction_offset_eV": -0.59, "work_of_separation_J_per_m2": 1.57, "shortest_distance_across_A": 1.71, "interface_dipole_eV": -0.83, "alignment": "staggered (type II), with the lower conduction edge in InGaN₂ and the higher valence edge in PtS"}, "standard_errors": {}, "definitions": {"valence_offset_eV": "The film's valence edge less the substrate's.", "conduction_offset_eV": "The film's conduction edge less the substrate's.", "work_of_separation_J_per_m2": "The energy to part the interface into two relaxed slabs, with the film still strained.", "shortest_distance_across_A": "The shortest distance between an atom of the substrate and one of the film.", "interface_dipole_eV": "How far joining raises the film's levels against the substrate's, from where a common vacuum level puts them."}, "search": ["the learned potential PET-MAD, with D3's dispersion, relaxed 32 placings, and has a work of separation of 1.76 J/m² for this one", "PtS ends, before relaxing and in one cell of its face, in S, Pt₂ at 0.8 Å, S at 1.5 Å", "InGaN₂ ends, before relaxing and in one cell of its face, in InGaN₂, InGaN₂ at 1.0 Å, InGaN₂ at 3.0 Å", "InGaN₂'s indices are on its ordered cell's axes, and its (110) is the (10-10) face of its parent wurtzite"], "other_endings": [], "bonding": "shortest distance across 1.71 Å (N–S, the film's atom first); contacts within 1.17 times their covalent radii and 0.7 Å of both atoms' shortest: N–S 1.4 per nm² at 1.71 Å, N–Pt 2.7 per nm² at 2.15–2.30 Å, Ga–S 2.7 per nm² at 2.33–2.60 Å, In–Pt 2.7 per nm² at 2.53–2.78 Å, Ga–Pt 1.4 per nm² at 2.86 Å", "structure": {"cell_A": [[0.0, 7.04, 0.0], [-10.429, 0.0, 0.0], [0.0, 0.0, 60.48]], "symbols": "S Pt Pt S S Pt Pt S S Pt Pt S S Pt Pt S S Pt Pt S S Pt Pt S S Pt Pt S S Pt Pt S S Pt Pt S S Pt Pt S S Pt Pt S S Pt Pt S S Pt Pt S S Pt Pt S S Pt Pt S S Pt Pt S S Pt Pt S S Pt Pt S S Pt Pt S S Pt Pt S S Pt Pt S S Pt Pt S S Pt Pt S S Pt Pt S N In Ga N N Ga In N N In Ga N N Ga In N N In Ga N N Ga In N N In Ga N N Ga In N N In Ga N N Ga In N N In Ga N N Ga In N N In Ga N N Ga In N N In Ga N N Ga In N N In Ga N N Ga In N N In Ga N N Ga In N N In Ga N N Ga In N N In Ga N N Ga In N N In Ga N N Ga In N N In Ga N N Ga In N N In Ga N N Ga In N N In Ga N N Ga In N", "substrate_atoms": 96, "positions_from_the_learned_potential_A": [[-6.95, 3.45, 7.57], [-5.22, 2.14, 8.36], [-6.95, 5.55, 8.37], [-6.95, 0.76, 9.02], [-6.95, 5.12, 10.58], [-5.21, 3.78, 11.29], [-6.95, 0.27, 11.29], [-6.95, 2.45, 12.05], [-6.95, 6.83, 13.56], [-5.21, 5.5, 14.31], [-6.95, 1.98, 14.31], [-6.95, 4.16, 15.07], [-6.95, 1.5, 16.58], [-5.21, 0.17, 17.34], [-6.95, 3.69, 17.34], [-6.95, 5.88, 18.09], [-6.95, 3.22, 19.6], [-5.21, 1.89, 20.36], [-6.95, 5.41, 20.36], [-6.95, 0.56, 21.11], [-6.95, 4.94, 22.63], [-5.21, 3.61, 23.38], [-6.95, 0.09, 23.38], [-6.95, 2.28, 24.14], [-6.91, 6.68, 25.67], [-5.21, 5.35, 26.55], [-6.92, 1.84, 26.42], [-6.97, 4.0, 27.27], [-6.94, 1.34, 28.67], [-5.22, 6.93, 29.28], [-7.11, 3.46, 29.57], [-7.03, 5.67, 30.07], [-3.48, 3.45, 7.57], [-1.74, 2.14, 8.36], [-3.47, 5.55, 8.37], [-3.48, 0.76, 9.02], [-3.47, 5.12, 10.58], [-1.74, 3.78, 11.29], [-3.48, 0.27, 11.29], [-3.47, 2.45, 12.05], [-3.48, 6.83, 13.56], [-1.74, 5.5, 14.31], [-3.48, 1.98, 14.31], [-3.48, 4.16, 15.07], [-3.48, 1.5, 16.58], [-1.74, 0.17, 17.34], [-3.48, 3.69, 17.34], [-3.48, 5.88, 18.09], [-3.48, 3.22, 19.6], [-1.74, 1.89, 20.36], [-3.48, 5.41, 20.36], [-3.48, 0.56, 21.11], [-3.48, 4.94, 22.63], [-1.74, 3.61, 23.38], [-3.48, 0.09, 23.38], [-3.48, 2.28, 24.14], [-3.5, 6.67, 25.67], [-1.76, 5.31, 26.39], [-3.5, 1.82, 26.43], [-3.47, 3.98, 27.3], [-3.44, 1.28, 28.68], [-1.72, 6.96, 29.22], [-3.19, 3.4, 29.61], [-3.43, 5.66, 30.08], [-0.0, 3.45, 7.57], [-8.69, 2.14, 8.36], [-10.43, 5.55, 8.37], [-10.43, 0.76, 9.02], [-10.43, 5.12, 10.58], [-8.69, 3.78, 11.29], [-10.43, 0.27, 11.29], [-10.43, 2.45, 12.05], [0.0, 6.83, 13.56], [-8.69, 5.5, 14.31], [0.0, 1.98, 14.31], [0.0, 4.16, 15.07], [0.0, 1.5, 16.58], [-8.69, 0.17, 17.34], [0.0, 3.69, 17.34], [0.0, 5.88, 18.09], [0.0, 3.22, 19.6], [-8.69, 1.89, 20.36], [0.0, 5.41, 20.36], [0.0, 0.56, 21.11], [0.0, 4.94, 22.63], [-8.69, 3.61, 23.38], [0.0, 0.09, 23.38], [0.0, 2.28, 24.14], [-0.01, 6.61, 25.61], [-8.67, 5.33, 26.37], [-0.01, 1.77, 26.33], [-10.42, 3.97, 26.96], [-10.42, 1.28, 28.56], [-8.67, 6.97, 29.17], [-10.37, 3.44, 29.23], [-10.38, 5.62, 29.84], [-4.75, 5.91, 52.81], [-2.68, 5.98, 52.79], [-2.75, 2.53, 52.58], [-4.53, 2.65, 52.91], [-1.9, 4.14, 52.09], [-10.4, 4.21, 52.04], [-10.39, 0.82, 52.09], [-2.11, 0.84, 51.94], [-4.76, 4.16, 50.05], [-2.6, 4.25, 50.0], [-2.64, 0.79, 49.99], [-4.55, 0.9, 49.99], [-1.94, 2.4, 49.19], [-0.01, 2.48, 49.11], [-10.4, 6.09, 49.14], [-2.14, 6.15, 49.08], [-4.76, 2.43, 47.19], [-2.6, 2.49, 47.16], [-2.63, 6.1, 47.16], [-4.55, 6.18, 47.09], [-1.94, 0.65, 46.29], [-0.02, 0.74, 46.23], [-10.42, 4.34, 46.22], [-2.16, 4.4, 46.2], [-4.76, 0.7, 44.3], [-2.6, 0.76, 44.27], [-2.63, 4.36, 44.27], [-4.55, 4.45, 44.2], [-1.94, 5.96, 43.4], [-0.02, 6.05, 43.34], [-10.42, 2.61, 43.33], [-2.16, 2.67, 43.31], [-4.76, 6.01, 41.41], [-2.6, 6.07, 41.38], [-2.63, 2.63, 41.38], [-4.55, 2.72, 41.31], [-1.94, 4.23, 40.51], [-0.02, 4.31, 40.45], [-10.42, 0.88, 40.44], [-2.16, 0.94, 40.42], [-4.76, 4.27, 38.52], [-2.6, 4.33, 38.49], [-2.63, 0.9, 38.49], [-4.55, 0.99, 38.42], [-1.94, 2.49, 37.62], [-0.02, 2.58, 37.56], [-10.42, 6.19, 37.55], [-2.16, 6.24, 37.53], [-4.79, 2.51, 35.64], [-2.62, 2.56, 35.63], [-2.62, 6.21, 35.6], [-4.55, 6.31, 35.52], [-1.94, 0.78, 34.73], [-0.01, 0.86, 34.68], [-10.43, 4.4, 34.74], [-2.16, 4.46, 34.77], [-4.75, 0.88, 32.74], [-2.56, 0.88, 32.66], [-2.64, 4.45, 32.87], [-4.57, 4.53, 32.74], [-1.86, 6.02, 32.27], [-0.02, 6.09, 32.12], [-0.12, 2.7, 31.67], [-2.39, 2.84, 31.72], [-9.96, 5.91, 52.81], [-7.9, 5.98, 52.79], [-7.97, 2.53, 52.58], [-9.74, 2.65, 52.91], [-7.12, 4.14, 52.09], [-5.19, 4.21, 52.04], [-5.18, 0.82, 52.09], [-7.32, 0.84, 51.94], [-9.97, 4.16, 50.05], [-7.81, 4.25, 50.0], [-7.86, 0.79, 49.99], [-9.77, 0.9, 49.99], [-7.15, 2.4, 49.19], [-5.22, 2.48, 49.11], [-5.19, 6.09, 49.14], [-7.35, 6.15, 49.08], [-9.98, 2.43, 47.19], [-7.82, 2.49, 47.16], [-7.84, 6.1, 47.16], [-9.77, 6.18, 47.09], [-7.16, 0.65, 46.29], [-5.24, 0.74, 46.23], [-5.21, 4.34, 46.22], [-7.37, 4.4, 46.2], [-9.98, 0.7, 44.3], [-7.82, 0.76, 44.27], [-7.84, 4.36, 44.27], [-9.77, 4.45, 44.2], [-7.16, 5.96, 43.4], [-5.24, 6.05, 43.34], [-5.21, 2.61, 43.33], [-7.37, 2.67, 43.31], [-9.98, 6.01, 41.41], [-7.82, 6.07, 41.38], [-7.84, 2.63, 41.38], [-9.77, 2.72, 41.31], [-7.16, 4.23, 40.51], [-5.24, 4.31, 40.45], [-5.21, 0.88, 40.44], [-7.37, 0.94, 40.42], [-9.98, 4.27, 38.52], [-7.82, 4.33, 38.49], [-7.84, 0.9, 38.49], [-9.77, 0.99, 38.42], [-7.16, 2.49, 37.62], [-5.24, 2.58, 37.56], [-5.21, 6.19, 37.55], [-7.37, 6.24, 37.53], [-9.94, 2.51, 35.66], [-7.79, 2.55, 35.59], [-7.85, 6.21, 35.57], [-9.77, 6.28, 35.52], [-7.18, 0.73, 34.59], [-5.26, 0.86, 34.67], [-5.21, 4.42, 34.74], [-7.35, 4.5, 34.65], [-9.92, 0.85, 32.74], [-7.78, 0.94, 32.49], [-7.79, 4.36, 32.75], [-9.7, 4.43, 32.74], [-7.03, 5.97, 31.75], [-5.06, 6.2, 32.03], [-5.0, 2.76, 31.58], [-7.18, 2.85, 31.65]], "relaxed_positions_A": [[-6.95, 3.45, 7.57], [-5.22, 2.14, 8.36], [-6.95, 5.55, 8.37], [-6.95, 0.76, 9.02], [-6.95, 5.12, 10.58], [-5.21, 3.78, 11.29], [-6.95, 0.27, 11.29], [-6.95, 2.45, 12.05], [-6.95, 6.83, 13.56], [-5.21, 5.5, 14.31], [-6.95, 1.98, 14.31], [-6.95, 4.16, 15.07], [-6.95, 1.5, 16.58], [-5.21, 0.17, 17.34], [-6.95, 3.69, 17.34], [-6.95, 5.88, 18.09], [-6.95, 3.22, 19.6], [-5.21, 1.89, 20.36], [-6.95, 5.41, 20.36], [-6.95, 0.56, 21.11], [-6.95, 4.94, 22.63], [-5.21, 3.61, 23.38], [-6.95, 0.09, 23.38], [-6.95, 2.28, 24.14], [-6.92, 6.68, 25.67], [-5.22, 5.36, 26.55], [-6.91, 1.84, 26.44], [-6.97, 4.0, 27.28], [-6.94, 1.34, 28.69], [-5.21, 6.89, 29.28], [-7.11, 3.46, 29.6], [-7.03, 5.67, 30.08], [-3.48, 3.45, 7.57], [-1.74, 2.14, 8.36], [-3.47, 5.55, 8.37], [-3.48, 0.76, 9.02], [-3.47, 5.12, 10.58], [-1.74, 3.78, 11.29], [-3.48, 0.27, 11.29], [-3.47, 2.45, 12.05], [-3.48, 6.83, 13.56], [-1.74, 5.5, 14.31], [-3.48, 1.98, 14.31], [-3.48, 4.16, 15.07], [-3.48, 1.5, 16.58], [-1.74, 0.17, 17.34], [-3.48, 3.69, 17.34], [-3.48, 5.88, 18.09], [-3.48, 3.22, 19.6], [-1.74, 1.89, 20.36], [-3.48, 5.41, 20.36], [-3.48, 0.56, 21.11], [-3.48, 4.94, 22.63], [-1.74, 3.61, 23.38], [-3.48, 0.09, 23.38], [-3.48, 2.28, 24.14], [-3.5, 6.67, 25.68], [-1.76, 5.31, 26.39], [-3.49, 1.83, 26.45], [-3.48, 3.98, 27.33], [-3.42, 1.28, 28.69], [-1.71, 6.92, 29.21], [-3.14, 3.41, 29.65], [-3.42, 5.66, 30.12], [-0.0, 3.45, 7.57], [-8.69, 2.14, 8.36], [-10.43, 5.55, 8.37], [-10.43, 0.76, 9.02], [-10.43, 5.12, 10.58], [-8.69, 3.78, 11.29], [-10.43, 0.27, 11.29], [-10.43, 2.45, 12.05], [0.0, 6.83, 13.56], [-8.69, 5.5, 14.31], [0.0, 1.98, 14.31], [0.0, 4.16, 15.07], [0.0, 1.5, 16.58], [-8.69, 0.17, 17.34], [0.0, 3.69, 17.34], [0.0, 5.88, 18.09], [0.0, 3.22, 19.6], [-8.69, 1.89, 20.36], [0.0, 5.41, 20.36], [0.0, 0.56, 21.11], [0.0, 4.94, 22.63], [-8.69, 3.61, 23.38], [0.0, 0.09, 23.38], [0.0, 2.28, 24.14], [-0.01, 6.61, 25.61], [-8.68, 5.32, 26.36], [-0.01, 1.76, 26.34], [-10.43, 3.97, 26.99], [-10.42, 1.27, 28.55], [-8.67, 6.95, 29.17], [-10.37, 3.41, 29.28], [-10.37, 5.61, 29.9], [-4.75, 5.9, 52.84], [-2.68, 5.97, 52.82], [-2.75, 2.52, 52.61], [-4.53, 2.64, 52.95], [-1.9, 4.13, 52.12], [-10.4, 4.2, 52.07], [-10.39, 0.81, 52.12], [-2.11, 0.84, 51.98], [-4.76, 4.15, 50.08], [-2.6, 4.24, 50.03], [-2.64, 0.78, 50.03], [-4.55, 0.89, 50.03], [-1.94, 2.39, 49.22], [-0.01, 2.47, 49.15], [-10.4, 6.08, 49.17], [-2.14, 6.14, 49.12], [-4.76, 2.42, 47.22], [-2.6, 2.48, 47.2], [-2.63, 6.09, 47.19], [-4.55, 6.17, 47.13], [-1.94, 0.64, 46.33], [-0.02, 0.73, 46.26], [-10.42, 4.33, 46.26], [-2.16, 4.39, 46.23], [-4.76, 0.69, 44.33], [-2.6, 0.75, 44.31], [-2.63, 4.35, 44.3], [-4.55, 4.44, 44.24], [-1.94, 5.95, 43.44], [-0.02, 6.04, 43.37], [-10.42, 2.6, 43.37], [-2.16, 2.66, 43.34], [-4.76, 6.0, 41.44], [-2.6, 6.06, 41.42], [-2.63, 2.62, 41.41], [-4.55, 2.71, 41.35], [-1.94, 4.22, 40.55], [-0.02, 4.3, 40.48], [-10.42, 0.87, 40.48], [-2.16, 0.93, 40.45], [-4.76, 4.27, 38.55], [-2.6, 4.32, 38.53], [-2.63, 0.89, 38.52], [-4.55, 0.98, 38.46], [-1.94, 2.49, 37.66], [-0.02, 2.57, 37.59], [-10.42, 6.18, 37.59], [-2.16, 6.23, 37.56], [-4.79, 2.51, 35.68], [-2.62, 2.55, 35.67], [-2.62, 6.21, 35.63], [-4.55, 6.31, 35.56], [-1.93, 0.78, 34.76], [-0.01, 0.86, 34.72], [-10.43, 4.4, 34.77], [-2.17, 4.46, 34.81], [-4.74, 0.88, 32.78], [-2.56, 0.87, 32.68], [-2.65, 4.46, 32.9], [-4.57, 4.55, 32.77], [-1.85, 6.02, 32.3], [-0.03, 6.09, 32.17], [-0.11, 2.7, 31.7], [-2.41, 2.85, 31.76], [-9.96, 5.9, 52.84], [-7.9, 5.97, 52.82], [-7.97, 2.52, 52.61], [-9.74, 2.64, 52.95], [-7.12, 4.13, 52.12], [-5.19, 4.2, 52.07], [-5.18, 0.81, 52.12], [-7.32, 0.84, 51.98], [-9.97, 4.15, 50.08], [-7.81, 4.24, 50.03], [-7.86, 0.78, 50.03], [-9.77, 0.89, 50.03], [-7.15, 2.39, 49.22], [-5.22, 2.47, 49.15], [-5.19, 6.08, 49.17], [-7.35, 6.14, 49.12], [-9.98, 2.42, 47.22], [-7.82, 2.48, 47.2], [-7.84, 6.09, 47.19], [-9.77, 6.17, 47.13], [-7.16, 0.64, 46.33], [-5.24, 0.73, 46.26], [-5.21, 4.33, 46.26], [-7.37, 4.39, 46.23], [-9.98, 0.69, 44.33], [-7.82, 0.75, 44.31], [-7.84, 4.35, 44.3], [-9.77, 4.44, 44.24], [-7.16, 5.95, 43.44], [-5.24, 6.04, 43.37], [-5.21, 2.6, 43.37], [-7.37, 2.66, 43.34], [-9.98, 6.0, 41.44], [-7.82, 6.06, 41.42], [-7.84, 2.62, 41.41], [-9.77, 2.71, 41.35], [-7.16, 4.22, 40.55], [-5.24, 4.3, 40.48], [-5.21, 0.87, 40.48], [-7.37, 0.93, 40.45], [-9.98, 4.27, 38.55], [-7.82, 4.32, 38.53], [-7.84, 0.89, 38.52], [-9.77, 0.98, 38.46], [-7.16, 2.49, 37.66], [-5.24, 2.57, 37.59], [-5.21, 6.18, 37.59], [-7.37, 6.23, 37.56], [-9.94, 2.51, 35.7], [-7.79, 2.55, 35.61], [-7.85, 6.21, 35.6], [-9.77, 6.28, 35.56], [-7.18, 0.73, 34.62], [-5.26, 0.86, 34.7], [-5.21, 4.42, 34.78], [-7.35, 4.5, 34.68], [-9.91, 0.85, 32.78], [-7.77, 0.94, 32.51], [-7.79, 4.37, 32.77], [-9.7, 4.42, 32.79], [-7.04, 5.97, 31.76], [-5.07, 6.21, 32.05], [-4.99, 2.76, 31.63], [-7.16, 2.86, 31.66]], "largest_force_eV_per_A": 0.021}, "run_times": ["structure search with the learned potential PET-MAD and D3 (224 atoms): 613 s on 16 vCPUs (AMD EPYC).", "r²SCAN+rVV10 potentials and edges of a bulk crystal in our DFT code, 2 runs (4 to 8 atoms): 4 to 8 s each on 16 vCPUs (AMD EPYC, Intel Xeon).", "HSE06 band edges of a bulk crystal in our DFT code, 2 runs (4 to 8 atoms): 8 to 22 s each on 16 vCPUs (AMD EPYC, Intel Xeon).", "r²SCAN+rVV10 relaxation of a slab in our DFT code, 3 runs (96 to 224 atoms): 102 to 909 s each on 16 vCPUs (AMD EPYC, Intel Xeon).", "r²SCAN+rVV10 single point of a slab in our DFT code, 3 runs (96 to 224 atoms): 39 to 599 s each on 16 vCPUs (AMD EPYC)."]}